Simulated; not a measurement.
{"subject": "Diffusion of C along the coincidence interface of Ir(111) with Ti-terminated TiN(111)", "series": ["Solutes and the host's own atoms diffusing along the coincidence interface of Ir(111) with Ti-terminated TiN(111), in which the moving element changes", "Diffusion of C along interfaces of Ir (fcc), in which the liner or cap changes"], "method": "Plane-wave PAW r²SCAN, at a cutoff of 570 eV, with no spin–orbit coupling, zero-point energy, tunnelling or entropy. The periodic cell has 187 sites and one defect, 10.9 Å from its images. Its size is fixed, as are the atoms at its second interface, 13.4 Å away through the Ir and 9.4 Å on the other side. The perfect crystal's cell has 108 sites, and meshes that are about as dense. A learned potential proposed the defect's forms and the hops between them, some of several atoms at once, from 4.5 Å into the Ir, where heights are negative, to 1.0 Å beyond the interface. The guest wasn't tried on the sites of the TiN or inside that, where it may lie lower. An optimiser of ours then relaxed on r²SCAN's forces the forms that might be lowest, and the forms and saddles of the lowest routes, aiming at 0.03 eV/Å, on 4 k-points and with a Gaussian smearing of 0.25 eV. Those runs had no spin. Hops in which atoms pass from site to site in a ring round the cell were left out. Each relaxed hop was traced from end to end, in steps that move no atom by more than about 1 Å, so a short one may have no points but its ends and its top. No frequencies were calculated. Each energy is a single point on 25 k-points, with a search for lower electronic states, extrapolated from a smearing of 0.15 eV. There the program solves a few k-points and interpolates to the rest, and the search's trials take a coarser mesh. The other methods are such single points on r²SCAN's deciding structures, on 25 k-points, scaled to their own volume of Ir: PBEsol (480 eV, lengths × 0.9959) and RPBE (480 eV, lengths × 1.011). Lengths, charges and moments are r²SCAN's. A route is a chain of hops that carries C on without end, at least partly along the named direction, and its migration barrier is its highest point over that defect's lowest form. Each activation energy counts from the lowest state in its own cell, so where the interface binds the mover it can have a higher one than the crystal and still carry more. An activation energy adds the cost of forming that defect from the lowest state of C in the same cell, with the host's atoms taken from or given to the perfect crystal. C was made to travel only as an interstitial.", "known_errors": "In random cases without a gap, a second search, twice as hard and on another potential, changed the easiest direction's value by 0.03 eV on average (2% of the mean value), and by over 0.1 eV in 4 of 32, and the other direction's by 0.02 eV on average (1% of the mean value), and by over 0.1 eV in 3 of 32. In tests, mostly of metals' grain boundaries, a new search in a cell of about twice the area changed the easiest direction's value by 0.15 eV on average (8% of the mean value), and by over 0.1 eV in 7 of 12, and the other direction's by 0.13 eV on average (6% of the mean value), and by over 0.1 eV in 3 of 11. One ordered boundary or interface at 0 K isn't a real one, which is more disordered and has many routes.", "lab_check": "This sort missed its lab check, of activation energies along wires' interfaces. Differences between liners or caps were off by 0.39 eV, or 128% of their measured size. Real liners and caps are often amorphous, and ours are crystals.", "clean_interface": {"method": "r²SCAN", "surface_cells_of_wire_and_partner": [16, 13], "angle_between_their_shortest_lattice_vectors_deg": 13.9, "wire_strain_percent": 0, "partner_principal_strains_percent": [0.8, 0.8], "wire_thickness_A": 13.4, "partner_thickness_A": 9.4, "wire_atoms_in_a_full_layer": 16, "wire_atoms_added_at_the_interface": 0, "wires_outer_layers": [{"atoms": 16, "spacing_from_the_partners_first_layer_A": 2.2}], "pairs_across_the_interface": {"Ir-N": {"shortest_A": 3.36}, "Ir-Ti": {"shortest_A": 2.41, "within_3.61_A": {"pairs_per_nm2": 46.9, "mean_A": 2.88}}}, "work_of_separation_J_m2": 5.85, "work_of_parting_one_layer_within_the_wire_J_m2": 3.65, "found_by": "learned potentials' searches over translations and the number of the wire's atoms, with the lowest forms relaxed in r²SCAN. The orientation and termination were chosen, and the interface was kept sharp."}, "in_the_perfect_crystal": [{"defect": "C on a site", "searched": {"PET-MAD": {"starts": 5, "forms": 1}, "r²SCAN": {"forms": 1}}, "forms": [{"form": "A", "C": {"neighbours_A": {"Ir": [1.99, 1.99, 1.99, 1.99, 2.05]}, "next_atom_beyond_those_A": 3.32, "Voronoi_volume_A3": 11.3, "from_the_nearest_Ir_site_A": 1.87, "Bader_charge_e": -0.59}, "over_the_lowest_form_eV": {"r²SCAN": 0.0}}], "lowest_form_over_the_lowest_state_of_C_here_eV": {"r²SCAN": 0.56, "PBEsol": 0.84, "RPBE": 0.58}}, {"defect": "C as an interstitial", "searched": {"PET-MAD": {"starts": 23, "forms": 2, "paths": 8}, "r²SCAN": {"forms": 2, "paths": 1}}, "forms": [{"form": "A", "C": {"neighbours_A": {"Ir": [2.03, 2.03, 2.03, 2.03, 2.03, 2.03]}, "next_atom_beyond_those_A": 3.37, "Voronoi_volume_A3": 8.4, "Bader_charge_e": -0.67}, "over_the_lowest_form_eV": {"r²SCAN": 0.0}}, {"form": "B", "C": {"neighbours_A": {"Ir": [1.9, 1.9, 1.9, 1.9]}, "next_atom_beyond_those_A": 3.2, "Voronoi_volume_A3": 10.2, "Bader_charge_e": -0.52}, "over_the_lowest_form_eV": {"r²SCAN": 0.63}}], "lowest_form_over_the_lowest_state_of_C_here_eV": {"r²SCAN": 0.0, "PBEsol": 0.0, "RPBE": 0.0}, "main_hops": [{"hop": 1, "between_forms": ["A", "B"], "atoms_that_move_A": [["C", 1.66]], "C_at_the_top": {"neighbours_A": {"Ir": [1.85, 1.85, 1.85]}, "next_atom_beyond_those_A": 2.44, "Voronoi_volume_A3": 9.5, "Bader_charge_e": -0.49}, "top_over_its_two_ends_eV": {"r²SCAN": [1.55, 0.92]}, "top_over_the_lowest_form_eV": {"r²SCAN": 1.55}}], "lowest_route_in_any_direction": {"hops_in_a_repeat": 2, "repeat_A": 2.72, "highest_hop": 1, "migration_barrier_eV": {"r²SCAN": 1.55, "PBEsol": 1.73, "RPBE": 1.49}}}], "at_the_interface": [{"defect": "C on a site", "searched": {"PET-MAD": {"starts": 28, "forms": 13}, "r²SCAN": {"forms": 7}}, "forms": [{"form": "A", "C": {"height_A": -0.2, "neighbours_A": {"Ir": [1.96, 2.02], "Ti": [2.04, 2.14, 2.16]}, "next_atom_beyond_those_A": 2.98, "Voronoi_volume_A3": 12.2, "from_the_nearest_Ir_site_A": 1.53, "Bader_charge_e": -1.16}, "over_the_lowest_form_eV": {"r²SCAN": 0.0}}], "lowest_form_over_the_lowest_state_of_C_here_eV": {"r²SCAN": 1.79, "PBEsol": 2.03, "RPBE": 1.73}}, {"defect": "C as an interstitial", "searched": {"PET-MAD": {"starts": 166, "forms": 45, "paths": 250}, "r²SCAN": {"forms": 10, "paths": 10}}, "forms": [{"form": "A", "C": {"height_A": -0.13, "neighbours_A": {"Ir": [1.99, 1.99, 1.99], "Ti": [2.19, 2.2, 2.2]}, "next_atom_beyond_those_A": 2.96, "Voronoi_volume_A3": 9.6, "Bader_charge_e": -1.05}, "over_the_lowest_form_eV": {"r²SCAN": 0.0}}, {"form": "B", "C": {"height_A": -0.09, "neighbours_A": {"Ir": [1.94, 1.99, 2.02], "Ti": [2.04, 2.17, 2.18]}, "next_atom_beyond_those_A": 2.9, "Voronoi_volume_A3": 8.7, "Bader_charge_e": -1.15}, "over_the_lowest_form_eV": {"r²SCAN": 0.42}}, {"form": "C", "C": {"height_A": -0.11, "neighbours_A": {"Ir": [1.92, 1.95, 2.08], "Ti": [2.05, 2.06]}, "next_atom_beyond_those_A": 2.42, "Voronoi_volume_A3": 9.0, "Bader_charge_e": -1.11}, "over_the_lowest_form_eV": {"r²SCAN": 0.74}}, {"form": "D", "C": {"height_A": -0.14, "neighbours_A": {"Ir": [1.93, 1.95, 2.01], "Ti": [2.08, 2.09]}, "next_atom_beyond_those_A": 2.37, "Voronoi_volume_A3": 8.8, "Bader_charge_e": -1.06}, "over_the_lowest_form_eV": {"r²SCAN": 1.14}}, {"form": "E", "C": {"height_A": -0.09, "neighbours_A": {"Ir": [1.88, 1.98, 2.12], "Ti": [1.95, 2.2, 2.41]}, "next_atom_beyond_those_A": 2.76, "Voronoi_volume_A3": 9.1, "Bader_charge_e": -1.1}, "over_the_lowest_form_eV": {"r²SCAN": 1.46}}, {"form": "F", "C": {"height_A": -0.14, "neighbours_A": {"Ir": [1.88, 2.01, 2.02], "Ti": [1.95]}, "next_atom_beyond_those_A": 2.34, "Voronoi_volume_A3": 9.0, "Bader_charge_e": -1.03}, "over_the_lowest_form_eV": {"r²SCAN": 1.49}}, {"form": "G", "C": {"height_A": -0.11, "neighbours_A": {"Ir": [1.87, 2.04, 2.04], "Ti": [1.94, 2.2, 2.43]}, "next_atom_beyond_those_A": 2.85, "Voronoi_volume_A3": 9.0, "Bader_charge_e": -1.1}, "over_the_lowest_form_eV": {"r²SCAN": 1.63}}], "lowest_form_over_the_lowest_state_of_C_here_eV": {"r²SCAN": 0.0, "PBEsol": 0.0, "RPBE": 0.0}, "main_hops": [{"hop": 1, "between_forms": ["D", "E"], "atoms_that_move_A": [["C", 1.49]], "C_at_the_top": {"height_A": -0.12, "neighbours_A": {"Ir": [1.9, 1.91], "Ti": [2.05, 2.11]}, "next_atom_beyond_those_A": 2.42, "Voronoi_volume_A3": 9.2, "Bader_charge_e": -1.02}, "top_over_its_two_ends_eV": {"r²SCAN": [0.86, 0.55]}, "top_over_the_lowest_form_eV": {"r²SCAN": 2.01}}, {"hop": 2, "between_forms": ["D", "G"], "atoms_that_move_A": [["C", 1.4]], "C_at_the_top": {"height_A": -0.12, "neighbours_A": {"Ir": [1.86, 1.98], "Ti": [1.98]}, "next_atom_beyond_those_A": 2.21, "Voronoi_volume_A3": 9.3, "Bader_charge_e": -1.04}, "top_over_its_two_ends_eV": {"r²SCAN": [0.92, 0.43]}, "top_over_the_lowest_form_eV": {"r²SCAN": 2.06}}, {"hop": 3, "between_forms": ["G", "F"], "atoms_that_move_A": [["C", 1.48]], "C_at_the_top": {"height_A": -0.12, "neighbours_A": {"Ir": [1.87, 1.92], "Ti": [2.05, 2.11]}, "next_atom_beyond_those_A": 2.46, "Voronoi_volume_A3": 9.6, "Bader_charge_e": -1.0}, "top_over_its_two_ends_eV": {"r²SCAN": [0.92, 1.06]}, "top_over_the_lowest_form_eV": {"r²SCAN": 2.55}}, {"hop": 4, "between_forms": ["B", "C"], "atoms_that_move_A": [["C", 2.84]], "C_at_the_top": {"height_A": -0.14, "neighbours_A": {"Ir": [1.85, 1.97], "Ti": [1.93]}, "next_atom_beyond_those_A": 2.37, "Voronoi_volume_A3": 9.8, "Bader_charge_e": -0.99}, "top_over_its_two_ends_eV": {"r²SCAN": [2.32, 2.0]}, "top_over_the_lowest_form_eV": {"r²SCAN": 2.74}}], "lowest_route_along_[-101]": {"hops_in_a_repeat": 11, "repeat_A": {"[-101]": 5.44, "[1-21]": 9.42}, "highest_hop": 4, "migration_barrier_eV": {"r²SCAN": 2.74, "PBEsol": 2.71, "RPBE": 2.5}}, "lowest_route_along_[1-21]": {"hops_in_a_repeat": 11, "repeat_A": {"[-101]": 5.44, "[1-21]": 9.42}, "highest_hop": 4, "migration_barrier_eV": {"r²SCAN": 2.74, "PBEsol": 2.71, "RPBE": 2.5}}}], "result": {"in the perfect crystal": {"carried_in_r²SCAN_by": "C as an interstitial", "activation_energy_eV": {"r²SCAN": 1.55, "PBEsol": 1.73, "RPBE": 1.49}}, "along [-101]": {"carried_in_r²SCAN_by": "C as an interstitial", "activation_energy_eV": {"r²SCAN": 2.74, "PBEsol": 2.71, "RPBE": 2.5}}, "along [1-21]": {"carried_in_r²SCAN_by": "C as an interstitial", "activation_energy_eV": {"r²SCAN": 2.74, "PBEsol": 2.71, "RPBE": 2.5}}, "segregation_energy_eV_negative_if_bound": {"r²SCAN": -2.23, "PBEsol": -2.19, "RPBE": -2.0}, "easiest_top_over_the_lowest_state_in_the_perfect_crystal_eV": {"r²SCAN": 0.51, "PBEsol": 0.51, "RPBE": 0.5}, "easiest_direction_less_the_perfect_crystal_eV": {"r²SCAN": 1.19, "PBEsol": 0.97, "RPBE": 1.01}, "agreement": "The methods agree on the sign. In r²SCAN, PBEsol and RPBE the activation energy is higher along the interface. They span 0.22 eV, or 18% of the largest.", "with_the_segregation_energy_counted": {"about": "That difference plus the segregation energy is the change in the activation energy of the flux of C, while it's dilute and in equilibrium with the perfect crystal. A strongly bound one soon fills its sites, and then gains less.", "easiest_direction_less_the_perfect_crystal_eV": {"r²SCAN": -1.04, "PBEsol": -1.22, "RPBE": -0.99}, "agreement": "The methods agree on the sign. In r²SCAN, PBEsol and RPBE that flux has a lower activation energy along the interface. They span 0.23 eV, or 19% of the largest."}, "log10_rates": {"about": "The common logarithm of (kT/h) exp(−E/kT), per second, with that activation energy as E. The prefactor is assumed, and entropies and correlation are left out, so it may be off by a few powers of ten.", "at_100_C": {"easiest direction": {"r²SCAN": -24.1, "PBEsol": -23.7, "RPBE": -20.9, "spread": 3.2}, "perfect crystal": {"r²SCAN": -8.0, "PBEsol": -10.5, "RPBE": -7.2, "spread": 3.3}}, "at_400_C": {"easiest direction": {"r²SCAN": -7.4, "PBEsol": -7.1, "RPBE": -5.6, "spread": 1.8}, "perfect crystal": {"r²SCAN": 1.5, "PBEsol": 0.2, "RPBE": 2.0, "spread": 1.8}}}}, "structures": {"of": "C as an interstitial, at the interface, relaxed in r²SCAN", "cell_A": [[10.8748, 0.0, 0.0], [-5.4374, 9.4178, 0.0], [5.4374, -3.1393, 22.7769]], "interface_at_z_A": 11.39, "symbols": "Ir Ir Ir Ir Ir Ir Ir Ir Ir Ir Ir Ir Ir Ir Ir Ir N N N N N N N N N N N N N Ti Ti Ti Ti Ti Ti Ti Ti Ti Ti Ti Ti Ti Ir Ir Ir Ir Ir Ir Ir Ir Ir Ir Ir Ir Ir Ir Ir Ir Ir Ir Ir Ir Ir Ir Ir Ir Ir Ir Ir Ir Ir Ir Ir Ir Ir Ir Ir Ir Ir Ir Ir Ir Ir Ir Ir Ir Ir Ir Ir Ir Ir Ir Ir Ir Ir Ir Ir Ir Ir Ir Ir Ir Ir Ir Ir Ir Ir Ir Ir Ir Ir Ir Ir Ir Ir Ir Ir Ir Ir Ir Ir Ir Ti Ti Ti Ti Ti Ti Ti Ti Ti Ti Ti Ti Ti N N N N N N N N N N N N N Ti Ti Ti Ti Ti Ti Ti Ti Ti Ti Ti Ti Ti N N N N N N N N N N N N N Ti Ti Ti Ti Ti Ti Ti Ti Ti Ti Ti Ti Ti C", "lowest_form_A": [[-0.0, 6.28, 21.84], [4.01, -0.76, 21.88], [2.68, 1.65, 21.89], [1.41, 3.98, 21.88], [2.77, 6.32, 21.88], [6.72, -0.77, 21.88], [5.36, 1.6, 22.01], [4.14, 3.97, 22.01], [5.53, 6.27, 21.89], [9.54, -0.8, 21.83], [8.1, 1.49, 21.89], [6.81, 3.85, 22.01], [8.18, 6.21, 21.88], [12.23, -0.75, 21.83], [10.84, 1.55, 21.83], [9.53, 3.86, 21.88], [10.06, 3.41, 18.51], [12.15, 1.18, 18.54], [2.07, 4.09, 18.52], [14.24, -1.0, 18.51], [4.22, 1.89, 18.58], [4.96, 4.81, 18.58], [-0.0, 6.28, 18.48], [6.3, -0.26, 18.52], [7.12, 2.71, 18.58], [7.94, 5.58, 18.52], [8.32, -2.42, 18.51], [9.21, 0.51, 18.54], [11.26, -1.7, 18.54], [8.82, 2.23, 19.69], [10.87, -0.0, 19.68], [11.68, 2.86, 19.7], [12.95, -2.13, 19.7], [2.96, 0.66, 19.69], [3.66, 3.53, 19.69], [9.62, 5.13, 19.69], [5.07, -1.48, 19.69], [5.98, 1.4, 19.69], [6.66, 4.48, 19.69], [1.62, 5.77, 19.69], [8.0, -0.73, 19.7], [4.53, 6.53, 19.69], [-4.08, 8.66, 1.37], [-0.03, 1.56, 1.37], [-1.41, 3.92, 1.4], [-2.73, 6.32, 1.4], [-1.34, 8.67, 1.4], [2.7, 1.57, 1.36], [1.32, 3.9, 1.39], [-0.0, 6.28, 1.44], [1.4, 8.61, 1.39], [5.46, 1.57, 1.36], [4.06, 3.9, 1.36], [2.74, 6.24, 1.4], [4.1, 8.62, 1.37], [8.16, 1.56, 1.36], [6.78, 3.94, 1.36], [5.44, 6.29, 1.36], [-2.72, 7.87, 3.59], [1.35, 0.79, 3.57], [-0.02, 3.13, 3.59], [-1.38, 5.5, 3.6], [0.0, 7.86, 3.6], [4.08, 0.8, 3.59], [2.71, 3.14, 3.58], [1.36, 5.48, 3.6], [2.73, 7.84, 3.59], [6.8, 0.78, 3.58], [5.43, 3.14, 3.58], [4.08, 5.48, 3.59], [5.44, 7.85, 3.57], [9.51, 0.78, 3.57], [8.14, 3.14, 3.59], [6.79, 5.5, 3.58], [-1.38, 7.08, 5.78], [2.72, 0.01, 5.8], [1.35, 2.34, 5.79], [-0.01, 4.7, 5.78], [1.37, 7.07, 5.78], [5.45, 0.01, 5.8], [4.08, 2.35, 5.81], [2.72, 4.69, 5.8], [4.08, 7.06, 5.8], [8.17, 0.01, 5.79], [6.8, 2.36, 5.81], [5.42, 4.71, 5.81], [6.77, 7.08, 5.79], [10.87, 0.0, 5.8], [9.51, 2.35, 5.8], [8.13, 4.72, 5.8], [-0.01, 6.28, 7.91], [4.1, -0.76, 7.98], [2.72, 1.57, 8.03], [1.33, 3.89, 7.98], [2.72, 6.25, 7.98], [6.84, -0.78, 7.98], [5.45, 1.58, 8.02], [4.07, 3.9, 8.02], [5.43, 6.27, 8.03], [9.52, -0.8, 8.02], [8.15, 1.58, 8.03], [6.77, 3.94, 8.02], [8.13, 6.32, 7.98], [12.24, -0.76, 8.02], [10.85, 1.57, 8.02], [9.48, 3.94, 7.99], [1.37, 5.43, 10.11], [0.04, 7.9, 10.11], [4.14, 0.78, 10.3], [2.67, 3.1, 10.3], [4.03, 5.45, 10.3], [2.77, 7.78, 10.3], [6.85, 0.77, 10.3], [5.43, 3.14, 10.35], [6.77, 5.56, 10.3], [5.46, 7.87, 10.35], [9.51, 0.75, 10.35], [8.12, 3.2, 10.3], [-1.43, 5.52, 10.11], [-2.69, 7.94, 10.3], [1.32, 0.81, 10.35], [-0.1, 3.13, 10.3], [7.48, 7.19, 12.5], [9.66, 4.98, 12.55], [4.92, -1.45, 12.56], [0.9, 2.87, 12.5], [1.73, 5.87, 12.55], [7.93, -0.66, 12.5], [2.88, 0.72, 12.49], [3.81, 3.64, 12.49], [4.62, 6.55, 12.49], [10.87, -0.01, 12.51], [5.8, 1.47, 12.49], [6.7, 4.29, 12.49], [8.8, 2.13, 12.49], [-1.69, 6.71, 13.66], [0.46, 4.59, 13.66], [1.22, 7.52, 13.65], [2.55, 2.4, 13.68], [3.37, 5.32, 13.68], [9.6, -1.19, 13.65], [4.58, 0.25, 13.68], [5.44, 3.14, 13.7], [6.25, 6.0, 13.68], [12.53, -0.52, 13.65], [7.51, 1.0, 13.68], [8.36, 3.84, 13.68], [10.48, 1.69, 13.65], [7.93, 5.54, 14.86], [10.05, 3.36, 14.86], [-0.0, 6.27, 14.89], [12.14, 1.19, 14.87], [2.11, 4.1, 14.86], [2.93, 7.02, 14.86], [3.32, -0.97, 14.86], [4.19, 1.92, 14.86], [5.01, 4.82, 14.86], [11.27, -1.7, 14.87], [6.27, -0.23, 14.86], [7.11, 2.66, 14.86], [9.2, 0.5, 14.87], [9.62, 5.06, 16.09], [11.72, 2.89, 16.09], [1.68, 5.79, 16.09], [2.93, 0.71, 16.1], [3.77, 3.61, 16.11], [4.59, 6.52, 16.1], [5.01, -1.45, 16.09], [5.86, 1.45, 16.11], [6.68, 4.34, 16.11], [12.95, -2.19, 16.09], [7.94, -0.71, 16.09], [8.79, 2.18, 16.1], [10.87, -0.0, 16.1], [8.37, 3.88, 17.34], [10.47, 1.69, 17.32], [0.42, 4.58, 17.34], [12.54, -0.5, 17.32], [2.51, 2.39, 17.34], [3.33, 5.31, 17.34], [9.19, 6.75, 17.34], [4.61, 0.23, 17.34], [5.44, 3.14, 17.38], [6.25, 6.04, 17.34], [6.69, -1.93, 17.34], [7.54, 0.98, 17.34], [9.61, -1.2, 17.32], [5.43, -3.14, 11.26]], "top_of_the_easiest_route_A": [[-0.0, 6.28, 21.84], [4.01, -0.76, 21.88], [2.68, 1.65, 21.89], [1.41, 3.98, 21.88], [2.77, 6.32, 21.88], [6.72, -0.77, 21.88], [5.36, 1.6, 22.01], [4.14, 3.97, 22.01], [5.53, 6.27, 21.89], [9.54, -0.8, 21.83], [8.1, 1.49, 21.89], [6.81, 3.85, 22.01], [8.18, 6.21, 21.88], [12.23, -0.75, 21.83], [10.84, 1.55, 21.83], [9.53, 3.86, 21.88], [10.06, 3.41, 18.51], [12.15, 1.18, 18.54], [2.07, 4.09, 18.52], [14.24, -1.0, 18.51], [4.22, 1.89, 18.58], [4.96, 4.81, 18.58], [-0.0, 6.28, 18.48], [6.3, -0.26, 18.52], [7.12, 2.71, 18.58], [7.94, 5.58, 18.52], [8.32, -2.42, 18.51], [9.21, 0.51, 18.54], [11.26, -1.7, 18.54], [8.82, 2.23, 19.69], [10.87, -0.0, 19.68], [11.68, 2.86, 19.7], [12.95, -2.13, 19.7], [2.96, 0.66, 19.69], [3.66, 3.53, 19.69], [9.62, 5.13, 19.69], [5.07, -1.48, 19.69], [5.98, 1.4, 19.69], [6.66, 4.48, 19.69], [1.62, 5.77, 19.69], [8.0, -0.73, 19.7], [4.53, 6.53, 19.69], [-4.07, 8.7, 1.36], [-0.02, 1.6, 1.37], [-1.4, 3.96, 1.4], [-2.72, 6.36, 1.39], [-1.33, 8.71, 1.38], [2.71, 1.61, 1.35], [1.33, 3.94, 1.39], [0.01, 6.32, 1.43], [1.41, 8.65, 1.39], [5.47, 1.61, 1.35], [4.08, 3.94, 1.36], [2.75, 6.28, 1.4], [4.11, 8.66, 1.37], [8.17, 1.6, 1.36], [6.79, 3.98, 1.36], [5.45, 6.33, 1.36], [-2.69, 7.94, 3.57], [1.37, 0.86, 3.58], [-0.01, 3.2, 3.59], [-1.36, 5.56, 3.6], [0.01, 7.93, 3.58], [4.09, 0.87, 3.57], [2.73, 3.2, 3.58], [1.37, 5.55, 3.59], [2.75, 7.91, 3.58], [6.81, 0.85, 3.58], [5.45, 3.2, 3.58], [4.1, 5.55, 3.58], [5.46, 7.92, 3.57], [9.53, 0.85, 3.58], [8.15, 3.2, 3.59], [6.81, 5.56, 3.58], [-1.34, 7.17, 5.78], [2.74, 0.1, 5.79], [1.38, 2.44, 5.81], [0.01, 4.79, 5.8], [1.38, 7.17, 5.76], [5.46, 0.11, 5.79], [4.1, 2.44, 5.8], [2.73, 4.78, 5.78], [4.11, 7.16, 5.77], [8.19, 0.1, 5.79], [6.82, 2.45, 5.81], [5.46, 4.79, 5.78], [6.84, 7.18, 5.76], [10.9, 0.1, 5.8], [9.53, 2.45, 5.81], [8.16, 4.81, 5.8], [0.02, 6.42, 7.96], [4.13, -0.63, 8.01], [2.75, 1.69, 8.03], [1.35, 4.01, 8.0], [2.72, 6.39, 7.9], [6.85, -0.64, 7.97], [5.48, 1.7, 8.02], [4.1, 4.03, 7.97], [5.54, 6.38, 7.9], [9.56, -0.68, 8.01], [8.18, 1.7, 8.02], [6.81, 4.03, 8.03], [8.18, 6.42, 7.99], [12.27, -0.66, 8.02], [10.87, 1.68, 8.04], [9.5, 4.07, 8.01], [1.35, 5.63, 10.19], [0.09, 8.0, 10.17], [4.14, 0.92, 10.32], [2.65, 3.23, 10.23], [4.15, 5.85, 9.96], [2.74, 7.97, 10.22], [6.87, 0.94, 10.3], [5.44, 3.29, 10.38], [6.81, 5.69, 10.32], [5.53, 8.02, 10.36], [9.55, 0.89, 10.33], [8.16, 3.36, 10.31], [-1.32, 5.72, 10.2], [-2.65, 8.06, 10.33], [1.36, 0.94, 10.4], [-0.06, 3.29, 10.3], [7.48, 7.14, 12.49], [9.62, 4.88, 12.48], [4.89, -1.53, 12.5], [0.86, 2.79, 12.52], [1.75, 5.74, 12.57], [7.89, -0.71, 12.49], [2.87, 0.64, 12.51], [3.79, 3.48, 12.74], [4.59, 6.41, 12.47], [10.84, -0.08, 12.5], [5.78, 1.42, 12.51], [6.69, 4.25, 12.51], [8.76, 2.08, 12.47], [-1.71, 6.65, 13.63], [0.44, 4.53, 13.64], [1.22, 7.44, 13.61], [2.49, 2.3, 13.73], [3.35, 5.25, 13.8], [9.57, -1.26, 13.63], [4.57, 0.16, 13.67], [5.47, 3.07, 13.76], [6.23, 5.96, 13.68], [12.51, -0.57, 13.66], [7.5, 0.94, 13.68], [8.35, 3.79, 13.68], [10.45, 1.64, 13.66], [7.93, 5.5, 14.85], [10.03, 3.33, 14.86], [-0.02, 6.22, 14.83], [12.12, 1.14, 14.88], [2.07, 4.05, 14.91], [2.92, 6.97, 14.87], [3.32, -1.03, 14.86], [4.18, 1.84, 14.92], [5.01, 4.78, 14.9], [11.26, -1.74, 14.86], [6.25, -0.3, 14.84], [7.11, 2.61, 14.87], [9.18, 0.46, 14.86], [9.61, 5.04, 16.08], [11.7, 2.86, 16.11], [1.66, 5.77, 16.09], [2.92, 0.66, 16.11], [3.76, 3.57, 16.14], [4.58, 6.49, 16.11], [5.01, -1.49, 16.08], [5.86, 1.41, 16.12], [6.69, 4.32, 16.13], [12.94, -2.22, 16.09], [7.93, -0.74, 16.09], [8.78, 2.15, 16.11], [10.86, -0.04, 16.1], [8.36, 3.86, 17.35], [10.46, 1.68, 17.32], [0.42, 4.57, 17.34], [12.54, -0.52, 17.32], [2.51, 2.37, 17.35], [3.33, 5.29, 17.36], [9.2, 6.74, 17.33], [4.61, 0.21, 17.35], [5.43, 3.12, 17.39], [6.26, 6.03, 17.34], [6.68, -1.94, 17.33], [7.54, 0.96, 17.33], [9.6, -1.21, 17.32], [3.54, 4.67, 11.24]]}, "run_times": ["search for forms and paths on the learned potential PET-MAD, 14 runs (108 to 188 atoms): 1 to 2,114 s each on 8 vCPUs (AMD EPYC, AMD EPYC 9755, Intel Xeon).", "search for forms and paths on the learned potential PET-MAD, 2 runs (187 to 188 atoms): 33 to 2,099 s each on 16 vCPUs (AMD EPYC 9755, Intel Xeon).", "r²SCAN relaxations of forms, paths and saddles in the DFT code, 25 runs (187 to 188 atoms): 533 to 4,250 s each on 16 vCPUs (AMD EPYC, AMD EPYC 9755, Intel Xeon, Intel Xeon 6975P-C).", "force constants on the learned potential PET-MAD, from which DFT's optimiser starts, 2 runs (187 atoms): 71 to 75 s each on 8 vCPUs (AMD EPYC 9755).", "r²SCAN relaxations of forms, paths and saddles in the DFT code, 2 runs (187 atoms): 21 to 24 s each on one H100.", "r²SCAN single point, with a search for lower electronic states, in the DFT code, 12 runs (187 to 188 atoms): 85 to 140 s each on one H100.", "PBEsol stresses of the perfect crystal, for its lattice, in the DFT code (1 atoms): 5 s on 16 vCPUs (AMD EPYC).", "PBEsol single point, with a search for lower electronic states, in the DFT code, 6 runs (108 to 188 atoms): 22 to 70 s each on one H100.", "RPBE stresses of the perfect crystal, for its lattice, in the DFT code (1 atoms): 5 s on 16 vCPUs (AMD EPYC).", "RPBE single point, with a search for lower electronic states, in the DFT code, 6 runs (108 to 188 atoms): 29 to 73 s each on one H100.", "r²SCAN single point, with a search for lower electronic states, in the DFT code, 2 runs (108 to 187 atoms): 49 to 126 s each on one H200.", "PBEsol single point, with a search for lower electronic states, in the DFT code, 2 runs (108 to 187 atoms): 20 to 70 s each on one H200.", "RPBE single point, with a search for lower electronic states, in the DFT code, 2 runs (108 to 187 atoms): 27 to 78 s each on one H200.", "r²SCAN relaxations of forms, paths and saddles in the DFT code, 4 runs (108 to 109 atoms): 224 to 365 s each on 8 vCPUs (AMD EPYC).", "r²SCAN single point, with a search for lower electronic states, in the DFT code, 4 runs (108 to 109 atoms): 472 to 705 s each on 16 vCPUs (AMD EPYC 9755, Intel Xeon 6975P-C)."]}